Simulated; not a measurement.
{"material": "amorphous Si₉₂Sc₈ oxynitride with 40% N", "family": "silicate, aluminate and oxynitride glasses", "design": {"Al": 0, "Mg": 0, "Sr": 0, "La": 0, "Y": 0, "Sc": 8, "Ta": 0, "Ti": 0, "nitrogen": 40}, "nominal_atomic_percent": {"Si": 34.94, "Sc": 3.04, "O": 37.22, "N": 24.81}, "method": "One small cell of this glass, which a learned potential quenched from the melt. r²SCAN in the DFT code relaxed the atoms without spin, in a cell whose volume the potential had set, and HSE06 was run on the result. A gap lies between a cell's highest filled and lowest empty levels at Γ, so tail and defect states count. The formation energy is from the elements' crystals and O₂ and N₂ molecules, with no correction. The quench is many orders of magnitude faster than any real melt's, and the glass has no hydrogen or pores, so a deposited film may be denser or lighter. This composition may crystallise, unmix or lose nitrogen when it is really melted.", "check_against_measurements": "None of these values has been checked against measurements.", "atoms_in_the_cell": {"N": 20, "O": 29, "Sc": 2, "Si": 28}, "shows_crystalline_order": false, "formation_energy_ev_per_atom": -2.058, "r2scan_gap_ev": 2.37, "hse06_gap_ev": 3.516, "relaxation": {"converged": true, "steps": 8, "energy_change_ev": -0.14, "largest_force_left_ev_per_angstrom": 0.021}, "structure_from_the_learned_potential": {"cubic_cell_side_angstrom": 9.974, "positions_angstrom": {"N": [[7.431, 9.006, 4.268], [6.915, 1.412, 5.881], [8.769, 2.867, 7.555], [3.177, 1.9, 4.505], [8.778, 4.054, 2.365], [9.108, 4.785, 9.625], [9.863, 8.424, 6.126], [6.796, 0.938, 8.563], [3.605, 5.03, 8.039], [2.883, 1.034, 2.241], [9.518, 0.24, 8.421], [6.343, 4.307, 6.495], [5.103, 6.546, 6.117], [5.205, 7.562, 2.715], [7.657, 6.468, 1.858], [9.064, 2.312, 0.063], [3.628, 7.684, 8.095], [8.795, 7.543, 9.361], [8.032, 6.521, 5.72], [5.544, 0.409, 3.414]], "O": [[1.852, 0.286, 6.926], [6.687, 3.441, 0.506], [1.525, 6.16, 6.692], [7.654, 8.842, 7.018], [0.059, 5.8, 3.98], [3.852, 4.355, 5.433], [5.207, 5.133, 1.592], [1.028, 8.349, 8.355], [4.29, 9.399, 0.241], [0.553, 2.234, 3.441], [3.75, 6.845, 0.55], [2.925, 6.175, 3.056], [4.009, 3.216, 9.92], [1.269, 9.869, 4.333], [2.002, 0.454, 9.755], [1.447, 3.347, 8.808], [2.859, 8.185, 5.604], [7.977, 1.647, 3.388], [7.176, 9.003, 1.477], [2.517, 8.528, 1.908], [1.46, 3.844, 5.489], [3.298, 2.57, 7.24], [1.419, 6.085, 9.256], [6.102, 7.541, 9.57], [4.944, 2.769, 2.398], [6.36, 5.335, 3.949], [8.562, 3.516, 5.042], [5.182, 9.36, 6.639], [0.231, 6.414, 1.496]], "Sc": [[9.7, 5.22, 5.879], [2.3, 5.746, 4.774]], "Si": [[1.83, 1.237, 3.606], [7.466, 7.673, 0.527], [9.911, 6.275, 9.87], [6.997, 0.744, 4.311], [9.309, 8.567, 7.962], [1.442, 9.135, 5.773], [2.863, 3.028, 5.713], [3.556, 7.279, 2.106], [9.174, 5.743, 2.551], [5.169, 3.615, 1.051], [1.223, 0.005, 8.425], [6.541, 0.197, 7.131], [4.719, 4.947, 6.737], [6.28, 8.897, 2.87], [2.454, 6.379, 8.063], [4.501, 7.896, 9.55], [8.353, 1.438, 8.731], [9.028, 2.855, 3.553], [4.266, 8.015, 6.553], [2.905, 9.851, 1.015], [3.073, 3.494, 8.603], [7.534, 2.996, 6.349], [8.272, 8.181, 5.539], [6.115, 6.074, 2.539], [6.565, 5.791, 5.503], [9.79, 3.409, 8.872], [4.264, 1.53, 3.158], [8.281, 3.668, 0.752]]}}, "structure_relaxed_by_dft": {"cubic_cell_side_angstrom": 9.974, "positions_angstrom": {"N": [[7.423, 9.017, 4.259], [6.922, 1.413, 5.893], [8.743, 2.829, 7.586], [3.181, 1.938, 4.49], [8.759, 4.059, 2.362], [9.1, 4.758, 9.639], [9.876, 8.46, 6.129], [6.782, 0.871, 8.608], [3.575, 5.039, 8.022], [2.88, 1.029, 2.251], [9.528, 0.227, 8.422], [6.368, 4.335, 6.483], [5.112, 6.568, 6.115], [5.202, 7.567, 2.684], [7.664, 6.485, 1.851], [9.052, 2.279, 0.091], [3.621, 7.702, 8.099], [8.785, 7.541, 9.348], [8.051, 6.531, 5.703], [5.545, 0.425, 3.404]], "O": [[1.873, 0.26, 6.967], [6.67, 3.418, 0.495], [1.549, 6.189, 6.633], [7.661, 8.839, 7.0], [0.067, 5.795, 3.951], [3.89, 4.355, 5.446], [5.213, 5.145, 1.567], [1.017, 8.303, 8.362], [4.293, 9.371, 0.303], [0.551, 2.263, 3.455], [3.701, 6.839, 0.54], [2.941, 6.124, 3.037], [3.998, 3.223, 9.913], [1.279, 9.912, 4.358], [1.987, 0.398, 9.787], [1.435, 3.322, 8.791], [2.886, 8.215, 5.586], [7.972, 1.661, 3.399], [7.172, 9.024, 1.465], [2.505, 8.513, 1.954], [1.488, 3.855, 5.513], [3.338, 2.574, 7.25], [1.373, 6.029, 9.202], [6.086, 7.525, 9.588], [4.927, 2.796, 2.404], [6.356, 5.366, 3.936], [8.577, 3.546, 5.055], [5.183, 9.377, 6.639], [0.244, 6.395, 1.475]], "Sc": [[9.714, 5.272, 5.826], [2.371, 5.706, 4.77]], "Si": [[1.831, 1.27, 3.614], [7.463, 7.702, 0.514], [9.885, 6.261, 9.858], [6.993, 0.75, 4.321], [9.302, 8.568, 7.948], [1.461, 9.154, 5.782], [2.89, 3.041, 5.731], [3.545, 7.261, 2.104], [9.168, 5.741, 2.517], [5.161, 3.62, 1.041], [1.229, 9.922, 8.451], [6.544, 0.194, 7.146], [4.743, 4.98, 6.761], [6.273, 8.911, 2.853], [2.421, 6.402, 8.038], [4.495, 7.887, 9.572], [8.337, 1.392, 8.771], [9.02, 2.868, 3.558], [4.266, 8.039, 6.557], [2.895, 9.82, 1.044], [3.058, 3.504, 8.594], [7.56, 2.994, 6.363], [8.286, 8.202, 5.52], [6.113, 6.088, 2.514], [6.575, 5.802, 5.488], [9.772, 3.371, 8.888], [4.258, 1.538, 3.149], [8.261, 3.642, 0.752]]}}, "run_times": ["a learned potential's quench at 7 K/ps in LAMMPS, 4 melts to a run, 4 runs (400 to 403 atoms): 3,263 to 4,402 s each on 4 vCPUs (AMD EPYC, Intel Xeon).", "a learned potential's quench of 6 small cells in LAMMPS (79 atoms): 326 s on 4 vCPUs (AMD EPYC).", "r²SCAN relaxation, 6 runs (79 to 84 atoms): 19 to 74 s each on 16 vCPUs (Intel Xeon).", "r²SCAN single point, 6 runs (79 to 84 atoms): 7 to 24 s each on 16 vCPUs (Intel Xeon).", "HSE06 single point, 6 runs (79 to 84 atoms): 14 to 44 s each on 16 vCPUs (Intel Xeon)."]}